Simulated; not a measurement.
{"reaction": "SiH2I2 + Si(CH3)3(N(CH3)2) → SiHI2N(CH3)2 + SiH(CH3)3", "what": "Exchange of ligands in the gas: H on Si changes places with N(CH3)2 on the Si of Si(CH3)3(N(CH3)2).", "about": "One reaction of two uncharged molecules in the gas. The first is a precursor for atomic layer or chemical vapour deposition, a fragment of one or the product of its earlier exchanges, and the other a co-reactant, etchant, by-product or radical that it may meet. Such reactions run where doses overlap, and are only analogues of those on a surface. The reaction was listed by rule, so the same pair may react faster in another way, and its molecules may never have been made. Each is taken as a monomer, though some, such as BH3 and many of Al's, dimerise. Formulas show which atoms are joined, and no multiple bonds.", "method": {"program": "PySCF 2.15.1, in Gaussian basis sets with density fitting. Elements beyond Kr have scalar-relativistic core potentials, and lighter ones no relativity.", "search": "The learned potential OrbMol-v2 searched each molecule's shapes, conformers and spins. It sought the path from random guesses with the bonds half made, and by drawing the free molecules together, and followed each saddle down on both sides. Isomers of one complex are taken to interconvert freely.", "structures": "The lowest few forms of each molecule and the lowest path's saddles were relaxed in ωB97X-D3(BJ), in def2-TZVP with def2-SVP on C and H. So were that path's intermediates, and the reactants' complex and the deepest one where the potential binds them by over 34 kJ/mol, in one whole spin. That functional also gave the harmonic vibrations (by finite differences), the dipoles, the Mayer bond orders and the Hirshfeld charges, whose free atoms are spherical, spin-restricted Hartree–Fock ones.", "energies": "Single points on those structures in def2-TZVPD, with no counterpoise correction. ωB97M-V is the main method, and each molecule has the spin that is lowest in it. Open shells are unrestricted, and so is a singlet saddle, pair's complex or molecule with a partly filled d shell, where ωB97X-D3(BJ) finds that lower. Those states were tested for stability only in that functional, from which the others start. The d⁰ molecules of Cr, Ru and Os were tested too, unless a doubt says otherwise, but are taken as open shells only where all four functionals prefer that by 8 kJ/mol or more, since exact exchange favours it. Other singlet molecules are restricted and untested. r²SCAN has no exact exchange, and usually puts barriers too low. Spin–orbit coupling is left out, but for the levels of free O, OH and halogen atoms, which are from separate first-order PBE0 runs in our DFT code.", "CCSD(T)": "On restricted Hartree–Fock orbitals with a frozen core, in def2-TZVPP, plus MP2's change on going to def2-QZVPP. It isn't extrapolated to a complete basis. Transition metals' outer s and p shells, and the d shells of Ga to Br and In to I, are correlated in these valence bases with no counterpoise correction, which overbinds their saddles and complexes (by up to 26 kJ/mol, or 39%, in a few tests in MP2).", "thermal_terms": "Ideal gases at 1 bar, of rigid rotors with unscaled harmonic vibrations, each in one conformer. The entropy of modes under about 100 cm⁻¹ is damped by Grimme's formula. All the methods share these terms.", "rates": "Transition-state theory from the free reactants over each saddle, with Eckart's tunnelling. That is in series with their meeting, as hard spheres 5 Å across, and with the products' parting, by detailed balance with such a meeting (or for a single product, with its falling apart at kT/h). They're forward rates, in the limit of high pressure, with any complex in a steady state. An error of 10 kJ/mol changes one eightfold at 300 °C. The shared entropies' error can be tenfold too, and isn't in the spread."}, "known_errors": ["Against measurements on small molecules, ωB97M-V missed three of our five marks. Its reaction enthalpies are off by 7 kJ/mol on average (8%) in 27 cases with no transition metal, which passed, and by 20 (24%) in 14 with one, which missed. Its 16 rates of abstraction are off threefold on average, which passed. Its 12 other rates are off twentyfold, and their changes between like cases by 106%, which missed. The worst are its only two of transition metals: Ti(NMe2)4 with NH3 is ten million times too slow, for no known reason, and Fe(CO)4 with H2, which changes spin, 20,000 times too fast. Its 20 activation energies are off by 7 kJ/mol (42%), which missed. In that order CCSD(T), which lacks that Ti case, is off by 6%, 16%, elevenfold, eightfold and 21%. Four more cases have no calculated rate. Nearly all the rates are of silanes and germanes, and none is of Mo, W, Ru, Rh or Ir, nor of an exchange between centres, a silylation, an addition to an oxo or a transfer of O.", "In 47 random cases with a rate, most of them small, a separate search from other random starts gave one over ten times higher in 1 (2%), by 300,000 times, and over ten times lower in 2.", "DFT refines only the potential's lowest saddle for a stage, unless that fails. "], "molecules": {"SiH2I2": {"spin": "singlet", "reacting_bonds": ["Si–H 1.48 Å, order 0.94"], "charges_e": ["Si +0.24"], "dipole_D": 0.84, "symmetry_number": 2}, "Si(CH3)3(N(CH3)2)": {"spin": "singlet", "reacting_bonds": ["Si–N 1.74 Å, order 1.07"], "charges_e": ["Si +0.41"], "dipole_D": 0.31, "symmetry_number": 1}, "SiHI2N(CH3)2": {"spin": "singlet", "reacting_bonds": ["Si–N 1.70 Å, order 1.25"], "charges_e": ["Si +0.29"], "dipole_D": 2.42, "symmetry_number": 1}, "SiH(CH3)3": {"spin": "singlet", "reacting_bonds": ["Si–H 1.49 Å, order 0.94"], "charges_e": ["Si +0.36"], "dipole_D": 0.64, "symmetry_number": 3}}, "reaction_enthalpy_at_298_K_kJ_mol": {"ωB97M-V": -15.6, "PW6B95-D3(BJ)": -18.1, "PBE0-D3(BJ)": -17.8, "r²SCAN-D4": -16.7, "CCSD(T)": -18.1, "range": "2.5 kJ/mol, 14% of their mean size", "signs": "agree"}, "of_which_zero_point_kJ_mol": 1.7, "reaction_entropy_at_298_K_J_mol_K": -1.2, "ωB97M-V_reaction_free_energy_at_1_bar_kJ_mol": {"100 °C": -15.1, "200 °C": -14.7, "300 °C": -14.3, "400 °C": -13.8}, "paths": [{"whole_spin": "singlet", "tries": 128, "path": "The lowest found. A lower one may exist.", "stages": [{"saddle_between": "the reactants' complex and the products' complex, by descents on the potential, whose saddle is like this one", "imaginary_mode_cm-1": "170i", "enthalpy_over_the_free_reactants_at_298_K_kJ_mol": {"ωB97M-V": 90.5, "PW6B95-D3(BJ)": 80.2, "PBE0-D3(BJ)": 77.9, "r²SCAN-D4": 86.3, "range": "12.6 kJ/mol, 15% of their mean size", "signs": "agree"}, "of_which_zero_point_kJ_mol": 10.7, "entropy_at_298_K_J_mol_K": -213.5, "parting": ["Si–H 1.69 Å, order 0.41", "Si–N 2.13 Å, order 0.48"], "forming": ["Si–N 1.81 Å, order 0.87", "Si–H 1.65 Å, order 0.50"], "other_bonds_between_the_two": ["Si–Si 2.80 Å, order 0.19"], "charge_on_the_first_reactants_atoms_e": -0.16, "structure_Å": "I 0.00 0.00 0.00; Si 0.69 0.41 2.40; H 1.28 0.73 3.94; H -0.44 -0.29 3.03; I 0.65 2.85 2.27; C 3.33 0.30 1.84; H 3.13 0.56 0.79; H 4.28 -0.25 1.89; H 3.43 1.23 2.42; N 2.24 -0.52 2.39; C 2.24 -1.85 1.76; H 2.36 -1.77 0.67; H 1.29 -2.37 1.95; H 3.06 -2.45 2.17; Si 2.32 -0.42 4.52; C 1.19 -1.85 4.93; H 1.56 -2.28 5.88; H 0.16 -1.52 5.10; H 1.18 -2.66 4.18; C 2.38 0.72 6.03; H 2.91 1.66 5.79; H 2.90 0.25 6.88; H 1.36 1.00 6.35; C 4.12 -0.97 4.48; H 4.81 -0.13 4.34; H 4.34 -1.39 5.48; H 4.37 -1.75 3.74"}]}], "rates": {"°C": [100, 200, 300, 400], "log10_rate_constant_cm3_per_molecule_and_s": {"ωB97M-V": [-30.3, -27.5, -25.6, -24.3], "PW6B95-D3(BJ)": [-28.8, -26.3, -24.7, -23.5], "PBE0-D3(BJ)": [-28.5, -26.1, -24.5, -23.3], "r²SCAN-D4": [-29.7, -27.0, -25.2, -23.9], "range": [1.8, 1.4, 1.1, 1.0]}, "ωB97M-V_log10_chance_per_collision": [-20.7, -17.9, -16.1, -14.8], "ωB97M-V_limited_at_300_°C_by": "a saddle", "ωB97M-V_tunnelling_factor_at_the_highest_saddle": [1.0, 1.0, 1.0, 1.0]}, "run_times": ["search over shapes, conformers and spins, with the learned potential OrbMol-v2, 4 runs (5 to 22 atoms): 13 to 74 s each on 4 vCPUs (AMD EPYC, Intel Xeon).", "ωB97X-D3(BJ) relaxations and vibrations, and single points in four functionals, in PySCF, 2 runs (5 to 14 atoms): 118 to 213 s each on 4 vCPUs (AMD EPYC).", "ωB97X-D3(BJ) relaxations and vibrations, and single points in four functionals, in PySCF, 2 runs (13 to 22 atoms): 608 to 660 s each on 8 vCPUs (AMD EPYC, Intel Xeon).", "search for a reaction's path, with the learned potential OrbMol-v2, 2 runs (27 atoms): 522 to 827 s each on 16 vCPUs (AMD EPYC, Intel Xeon).", "ωB97X-D3(BJ) saddle search and vibrations, and single points in four functionals, in PySCF (27 atoms): 6,068 s on 16 vCPUs (Intel Xeon).", "CCSD(T) in a triple-zeta basis, and MP2 in that and a quadruple-zeta one, in PySCF, 2 runs (5 to 14 atoms): 122 to 525 s each on 8 vCPUs (AMD EPYC, Intel Xeon).", "CCSD(T) in a triple-zeta basis, and MP2 in that and a quadruple-zeta one, in PySCF (22 atoms): 2,165 s on 32 vCPUs (AMD EPYC).", "CCSD(T) in a triple-zeta basis, and MP2 in that and a quadruple-zeta one, in PySCF (13 atoms): 1,818 s on 16 vCPUs (AMD EPYC)."]}